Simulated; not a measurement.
{"material": "C2/m NbSb₂(20-1) on P2₁ HfZrO₄(001) [ferroelectric hafnia (100)]", "family": "metals on semiconductors and insulators", "design": {"substrate": "HfZrO4 P2_1", "film": "NbSb2", "fit": 1}, "method": "One abrupt interface between two stoichiometric slabs in vacuum, at 0 K, with the film strained to the substrate. Indices are on the axes of each space group's standard setting. Each crystal was relaxed beforehand in r²SCAN+rVV10 in VASP. The learned potential PET-MAD ranked its faces and endings, and with D3 chose the arrangement, and but for magnetic metals and some other magnets set the film's thinning and inner displacements and each slab's far face, which DFT holds as they are. r²SCAN+rVV10 in our DFT code (PAW, 480 eV, dipole correction) relaxed up to 6 Å on each side of the interface, and the same atoms of each slab alone, for up to three pairs of endings. The values are those of the pair with the highest work of separation less the cost of its two cuts, which is the potential's less what the bare slabs gain in DFT. Band edges are those of the unstrained bulk crystals in HSE06, plus any spin–orbit shift from r²SCAN in VASP, lined up by the atoms' potentials in each slab's middle, and followed to the interface along any field there.", "check_against_measurements": {"summary": "The barriers were compared with published measurements on 249 pairs, whatever face was measured and with a pair's two barriers related by its measured gap, and were 0.45 eV off for electrons and 0.53 for holes (root mean square), with the largest misses on wide gaps. Their differences between two substrates under one metal beat predicting none, though for electrons only narrowly without the gaps of over 5 eV, but those between two metals on one substrate didn't: they were 0.44 eV off against 0.38, though 70% of those measured at 0.2 eV or more had the right sign. The works were compared with those of 62 pairs, mostly from liquid drops on ceramics or glass and then raised by 28% (the median by which the solid metals' calculated surface energies exceed their liquids' measured surface tensions), and were 0.76 J/m² too high on average, most of all on nitrides, SiC and diamond, and their differences were worse than predicting none (1.04 against 0.54 J/m²). The dipole is unchecked. Where two metals' barriers were calculated to differ by 0.65 eV or more, the measured difference was typically a third of that, so a ranking of metals is the calculation's, and may not hold in real contacts. The 25 electron barriers that were calculated at 0.6 eV or less, with 1.5 eV or more for holes, were 0.5 eV too low on average. About a fifth of the library was added after this comparison: most of its magnets, ordered alloys and semimetals, every crystal of over 24 atoms, and those with Pr, Nd or a noble gas. Eleven electron barriers with those metals, seven of them Cr's, were then 0.77 eV off, or 0.43 without Cr on BN, which was 2.2 eV too low. Three more were stopped unfinished.", "properties": {"electron barrier": {"bar": "missed, with an error in a change of substrate of 0.63 eV, against a bar of 0.40 and 1.31 for predicting no change", "least_change_taken_as_resolved": "0.65 eV"}, "hole barrier": {"bar": "missed, with an error in a change of substrate of 0.80 eV, against a bar of 0.40 and 1.71 for predicting no change", "least_change_taken_as_resolved": "0.8 eV"}}, "failed": {"a barrier's change between two metals on one substrate": "an error of 0.44 eV, against a bar of 0.40 and 0.38 for predicting no change", "work of separation": "an error in a change of 1.04 J/m², against a bar of 0.45 and 0.54 for predicting no change"}}, "known_limit": "Against measurements of liquid metals on crystals with a gap, this method's works of separation did worse than predicting no change. They are those of ideal, clean faces, and can be many times the measured ones, above all on diamond, SiC and nitrides.", "warnings": ["Under this face, HfZrO₄'s ordered cell has planes with unlike shares of Hf and Zr, where a random alloy's are alike. So its bare levels and the values belong to this ordering and ending, and needn't be the alloy's.", "HfZrO₄ is a small ordered cell, which stands for a crystal whose mixed atoms are usually disordered. Its gap and band edges may differ from a random one's by a few tenths of an eV.", "Nothing tests how far the two crystals would react in time, or whether this interface could be grown. Other faces, endings or oxygen contents can give very different values."], "caution": "Some of these results are doubtful; see the notes after them.", "substrate": {"formula": "HfZrO4", "space_group": "P2_1", "lattice_lengths_A": [5.039, 5.06, 5.247], "face": "(001)", "cells_in_the_ending": 1, "outer_planes_before_relaxing": "O, O at 0.5 Å, Zr at 1.1 Å, Zr at 1.4 Å (the cut goes through a plane of O₂, and leaves it partly filled, with O)", "on_the_relaxed_bare_face": "each element's outermost atom lies at a depth of 0.0 Å for O, 0.9 Å for Zr and 3.5 Å for Hf", "hse06_gap_eV": 5.72, "r2scan_rvv10_gap_without_spin_orbit_coupling_eV": 4.6, "spin_orbit_coupling_included": true, "bare_ionisation_energy_eV": 8.52, "bare_electron_affinity_eV": 2.8}, "film": {"formula": "NbSb2", "space_group": "C2/m", "lattice_lengths_A": [10.262, 3.658, 8.371], "face": "(20-1)", "cells_in_the_ending": 1, "outer_planes_before_relaxing": "Sb, Sb at 0.3 Å, Nb at 1.0 Å, Nb at 2.1 Å", "on_the_relaxed_bare_face": "each element's outermost atom lies at a depth of 0.0 Å for Sb and 1.0 Å for Nb", "note": "The lattice lengths are the unstrained crystal's, and the bare levels the strained film's.", "bare_work_function_eV": 4.92}, "fit": "4 cells of NbSb₂(20-1) on 4 of HfZrO₄(001), with [010] along [110], in 102.0 Å² and 264 atoms; the film is strained by −2.1% and −2.5% in the plane and +1.6% along its normal", "values": {"electron_barrier_eV": 1.85, "hole_barrier_eV": 3.87, "work_of_separation_J_per_m2": 0.86, "shortest_distance_across_A": 2.11, "interface_dipole_eV": 0.27}, "standard_errors": {}, "definitions": {"electron_barrier_eV": "The substrate's conduction edge less the Fermi level.", "hole_barrier_eV": "The Fermi level less the substrate's valence edge.", "work_of_separation_J_per_m2": "The energy to part the interface into two relaxed slabs, with the film still strained.", "shortest_distance_across_A": "The shortest distance between an atom of the substrate and one of the film.", "interface_dipole_eV": "How far joining raises the film's levels against the substrate's, from where a common vacuum level puts them."}, "search": ["the learned potential PET-MAD, with D3's dispersion, relaxed 32 placings of 2 pairs of endings, and has a work of separation of 1.06 J/m² for this one", "HfZrO₄ ends, before relaxing and in one cell of its face, in O, O at 0.5 Å, Zr at 1.1 Å, Zr at 1.4 Å (the cut goes through a plane of O₂, and leaves it partly filled, with O)", "NbSb₂ ends, before relaxing and in one cell of its face, in Sb, Sb at 0.3 Å, Nb at 1.0 Å, Nb at 2.1 Å", "HfZrO₄'s indices are on its ordered cell's axes, and its (001) is the (100) face of its parent ferroelectric hafnia"], "other_endings": ["in the same DFT with HfZrO₄ ending in O, O at 0.5 Å, Hf at 1.0 Å, Hf at 1.4 Å (the cut goes through a plane of O₂, and leaves it partly filled, with O), which ranks 0.23 J/m² behind: electron barrier 1.81 eV, hole barrier 3.91 eV, dipole +0.10 eV and work of separation 0.64 J/m², with a bare ionisation energy of 8.74 eV for HfZrO₄ and Sb–O nearest across (its joined cell's furthest atom, of O, moved 0.80 Å)"], "bonding": "shortest distance across 2.11 Å (Sb–O, the film's atom first); contacts within 1.17 times their covalent radii and 0.7 Å of both atoms' shortest: Sb–O 2.0 per nm² at 2.11–2.13 Å, Nb–O 3.9 per nm² at 2.19–2.49 Å, Sb–Zr 11.8 per nm² at 3.08–3.48 Å", "structure": {"cell_A": [[5.039, 5.06, 0.0], [-10.079, 10.121, 0.0], [0.0, 0.0, 50.4]], "symbols": "O O Hf Hf O O O O Zr Zr O O O O Hf Hf O O O O Zr Zr O O O O Hf Hf O O O O Zr Zr O O O O Hf Hf O O O O Zr Zr O O O O Hf Hf O O O O Zr Zr O O O O Hf Hf O O O O Zr Zr O O O O Hf Hf O O O O Zr Zr O O O O Hf Hf O O O O Zr Zr O O O O Hf Hf O O O O Zr Zr O O O O Hf Hf O O O O Zr Zr O O O O Hf Hf O O O O Zr Zr O O O O Hf Hf O O O O Zr Zr O O O O Hf Hf O O O O Zr Zr O O O O Hf Hf O O O O Zr Zr O O O O Hf Hf O O O O Zr Zr O O O O Hf Hf O O O O Zr Zr O O Sb Sb Nb Nb Sb Sb Sb Sb Nb Nb Sb Sb Sb Sb Nb Nb Sb Sb Sb Sb Nb Nb Sb Sb Sb Sb Nb Nb Sb Sb Sb Sb Nb Nb Sb Sb Sb Sb Nb Nb Sb Sb Sb Sb Nb Nb Sb Sb Sb Sb Nb Nb Sb Sb Sb Sb Nb Nb Sb Sb Sb Sb Nb Nb Sb Sb Sb Sb Nb Nb Sb Sb", "substrate_atoms": 192, "positions_from_the_learned_potential_A": [[0.01, 6.28, 7.47], [-2.55, 8.96, 7.66], [-3.83, 7.56, 8.4], [-1.23, 10.15, 8.58], [-2.33, 6.63, 9.26], [-4.94, 8.83, 9.51], [-4.94, 6.31, 10.05], [-2.26, 9.27, 10.39], [-1.21, 7.57, 11.01], [-3.85, 10.13, 11.3], [-2.87, 6.83, 11.89], [-0.18, 8.85, 12.32], [-0.2, 6.32, 12.63], [-2.87, 9.4, 13.11], [-3.88, 7.58, 13.63], [-1.17, 10.11, 13.96], [-2.18, 6.87, 14.49], [-4.84, 8.84, 15.01], [-4.85, 6.31, 15.18], [-2.15, 9.42, 15.72], [-1.18, 7.57, 16.25], [-3.86, 10.1, 16.58], [-2.9, 6.89, 17.11], [-0.2, 8.84, 17.66], [-0.21, 6.31, 17.83], [-2.87, 9.4, 18.35], [-3.88, 7.58, 18.88], [-1.17, 10.11, 19.21], [-2.18, 6.87, 19.73], [-4.84, 8.84, 20.26], [-4.85, 6.31, 20.43], [-2.14, 9.42, 20.97], [-1.18, 7.57, 21.5], [-3.86, 10.1, 21.83], [-2.9, 6.89, 22.36], [-0.16, 8.85, 22.89], [-0.21, 6.35, 23.19], [-2.83, 9.32, 23.61], [-3.91, 7.59, 24.1], [-1.15, 10.09, 24.44], [-2.44, 6.62, 25.18], [-4.92, 8.87, 25.43], [-4.93, 6.36, 25.73], [-2.13, 9.22, 26.22], [-0.65, 8.16, 27.13], [-3.86, 9.9, 27.04], [-2.07, 6.98, 28.06], [0.42, 9.68, 28.06], [-5.03, 6.28, 7.47], [-7.59, 8.96, 7.66], [-3.83, 12.62, 8.4], [-6.27, 10.15, 8.58], [-2.33, 11.69, 9.26], [-4.94, 13.89, 9.51], [-4.94, 11.37, 10.05], [-7.3, 9.27, 10.39], [-6.25, 7.57, 11.01], [-8.89, 10.13, 11.3], [-2.87, 11.89, 11.89], [-5.22, 8.85, 12.32], [-5.24, 6.32, 12.63], [-7.91, 9.4, 13.11], [-3.88, 12.64, 13.63], [-6.21, 10.11, 13.96], [-2.18, 11.93, 14.49], [-4.84, 13.9, 15.01], [-4.85, 11.37, 15.18], [-7.18, 9.42, 15.72], [-6.22, 7.57, 16.25], [-8.9, 10.1, 16.58], [-2.9, 11.95, 17.11], [-5.24, 8.84, 17.66], [-5.25, 6.31, 17.83], [-7.91, 9.4, 18.35], [-3.88, 12.64, 18.88], [-6.21, 10.11, 19.21], [-2.18, 11.93, 19.73], [-4.84, 13.9, 20.26], [-4.85, 11.37, 20.43], [-7.18, 9.42, 20.97], [-6.22, 7.57, 21.5], [-8.9, 10.1, 21.83], [-2.9, 11.95, 22.36], [-5.23, 8.86, 22.89], [-5.25, 6.31, 23.09], [-7.88, 9.36, 23.61], [-3.87, 12.67, 24.11], [-6.24, 10.13, 24.47], [-2.27, 11.82, 24.97], [-4.86, 13.87, 25.49], [-4.99, 11.3, 25.98], [-7.32, 9.31, 26.28], [-6.4, 7.55, 26.71], [-9.05, 9.97, 27.12], [-2.66, 11.43, 27.56], [-4.64, 7.98, 27.82], [-5.03, 11.34, 7.47], [2.49, 3.9, 7.66], [1.21, 2.5, 8.4], [3.81, 5.09, 8.58], [-7.37, 11.69, 9.26], [0.1, 3.77, 9.51], [0.1, 1.25, 10.05], [2.78, 4.21, 10.39], [-6.25, 12.63, 11.01], [1.19, 5.07, 11.3], [-7.91, 11.89, 11.89], [-5.22, 13.91, 12.32], [-5.24, 11.38, 12.63], [2.17, 4.34, 13.11], [1.16, 2.52, 13.63], [3.87, 5.05, 13.96], [-7.22, 11.93, 14.49], [0.2, 3.78, 15.01], [0.19, 1.25, 15.18], [2.89, 4.36, 15.72], [-6.22, 12.63, 16.25], [1.18, 5.04, 16.58], [-7.94, 11.95, 17.11], [-5.24, 13.9, 17.66], [-5.25, 11.37, 17.83], [2.17, 4.34, 18.35], [1.16, 2.52, 18.88], [3.87, 5.05, 19.21], [-7.22, 11.93, 19.73], [0.2, 3.78, 20.26], [0.19, 1.25, 20.43], [2.9, 4.36, 20.97], [-6.22, 12.63, 21.5], [1.18, 5.04, 21.83], [-7.94, 11.95, 22.36], [-5.21, 13.91, 22.9], [-5.24, 11.38, 23.17], [2.25, 4.28, 23.57], [1.18, 2.55, 24.11], [3.9, 5.02, 24.47], [-7.3, 11.82, 25.07], [0.21, 3.9, 25.37], [0.21, 1.32, 25.84], [2.87, 4.11, 26.14], [-6.43, 12.5, 26.89], [1.7, 5.53, 26.89], [-7.93, 11.49, 27.96], [-5.36, 13.78, 28.12], [0.01, 1.22, 7.47], [-2.55, 3.9, 7.66], [1.21, 7.56, 8.4], [-1.23, 5.09, 8.58], [2.71, 6.63, 9.26], [0.1, 8.83, 9.51], [0.1, 6.31, 10.05], [-2.26, 4.21, 10.39], [-1.21, 2.51, 11.01], [-3.85, 5.07, 11.3], [2.17, 6.83, 11.89], [-0.18, 3.79, 12.32], [-0.2, 1.26, 12.63], [-2.87, 4.34, 13.11], [1.16, 7.58, 13.63], [-1.17, 5.05, 13.96], [2.86, 6.87, 14.49], [0.2, 8.84, 15.01], [0.19, 6.31, 15.18], [-2.15, 4.36, 15.72], [-1.18, 2.51, 16.25], [-3.86, 5.04, 16.58], [2.14, 6.89, 17.11], [-0.2, 3.78, 17.66], [-0.21, 1.25, 17.83], [-2.87, 4.34, 18.35], [1.16, 7.58, 18.88], [-1.17, 5.05, 19.21], [2.86, 6.87, 19.73], [0.2, 8.84, 20.26], [0.19, 6.31, 20.43], [-2.14, 4.36, 20.97], [-1.18, 2.51, 21.5], [-3.86, 5.04, 21.83], [2.14, 6.89, 22.36], [-0.16, 3.8, 22.87], [-0.21, 1.27, 23.16], [-2.78, 4.24, 23.61], [1.19, 7.6, 24.15], [-1.21, 5.09, 24.48], [2.65, 6.6, 25.2], [0.25, 8.92, 25.41], [0.15, 6.51, 26.0], [-2.1, 4.3, 26.34], [-0.73, 2.94, 26.96], [-3.34, 5.81, 26.98], [3.35, 6.4, 27.81], [0.81, 3.94, 27.88], [0.9, 6.98, 42.93], [3.81, 4.07, 42.67], [1.05, 4.3, 41.83], [-4.72, 12.62, 40.69], [2.63, 2.71, 40.13], [1.76, 6.12, 39.74], [-0.84, 6.19, 37.76], [2.07, 3.29, 37.44], [1.86, 6.01, 36.78], [-6.46, 11.84, 35.6], [3.42, 4.44, 34.95], [0.02, 5.33, 34.63], [-6.35, 11.76, 32.57], [2.88, 4.97, 32.31], [0.1, 5.2, 31.7], [-5.62, 13.62, 30.32], [1.65, 3.75, 29.89], [0.83, 6.96, 29.58], [-7.92, 8.24, 42.93], [-5.01, 5.34, 42.67], [-2.73, 10.63, 41.83], [-3.46, 3.77, 40.69], [-1.15, 9.03, 40.13], [-7.06, 7.39, 39.74], [-4.62, 12.52, 37.76], [-1.71, 9.61, 37.44], [-6.96, 7.28, 36.78], [-0.16, 8.04, 35.6], [-5.4, 5.7, 34.95], [-3.76, 11.66, 34.63], [-0.09, 7.94, 32.58], [-5.96, 6.25, 32.29], [-3.64, 11.59, 31.67], [-4.5, 4.69, 30.33], [-2.23, 9.93, 29.77], [-7.84, 8.39, 29.59], [-1.62, 4.45, 42.93], [1.29, 1.54, 42.67], [-1.47, 1.77, 41.83], [-7.24, 10.09, 40.69], [0.11, 0.18, 40.13], [-0.76, 3.59, 39.74], [-3.36, 3.66, 37.76], [-0.45, 0.76, 37.44], [-0.66, 3.48, 36.78], [-8.98, 9.3, 35.6], [0.9, 1.91, 34.95], [-2.5, 2.8, 34.63], [-8.85, 9.24, 32.56], [0.35, 2.45, 32.31], [-2.42, 2.65, 31.7], [-8.15, 11.15, 30.31], [-0.86, 1.18, 29.88], [-1.72, 4.37, 29.61], [-5.4, 10.77, 42.93], [-2.49, 7.87, 42.67], [-5.25, 8.1, 41.83], [-0.94, 6.3, 40.69], [-3.67, 6.5, 40.13], [-4.54, 9.92, 39.74], [-7.14, 9.99, 37.76], [-4.23, 7.08, 37.44], [-4.44, 9.81, 36.78], [-2.68, 5.51, 35.6], [-2.88, 8.24, 34.95], [-6.28, 9.13, 34.63], [-2.62, 5.38, 32.58], [-3.36, 8.81, 32.26], [-6.12, 9.06, 31.7], [-1.91, 7.14, 30.37], [-4.65, 7.47, 29.89], [-5.4, 10.84, 29.58]], "relaxed_positions_A": [[0.01, 6.28, 7.47], [-2.55, 8.96, 7.66], [-3.83, 7.56, 8.4], [-1.23, 10.15, 8.58], [-2.33, 6.63, 9.26], [-4.94, 8.83, 9.51], [-4.94, 6.31, 10.05], [-2.26, 9.27, 10.39], [-1.21, 7.57, 11.01], [-3.85, 10.13, 11.3], [-2.87, 6.83, 11.89], [-0.18, 8.85, 12.32], [-0.2, 6.32, 12.63], [-2.87, 9.4, 13.11], [-3.88, 7.58, 13.63], [-1.17, 10.11, 13.96], [-2.18, 6.87, 14.49], [-4.84, 8.84, 15.01], [-4.85, 6.31, 15.18], [-2.15, 9.42, 15.72], [-1.18, 7.57, 16.25], [-3.86, 10.1, 16.58], [-2.9, 6.89, 17.11], [-0.2, 8.84, 17.66], [-0.21, 6.31, 17.83], [-2.87, 9.4, 18.35], [-3.88, 7.58, 18.88], [-1.17, 10.11, 19.21], [-2.18, 6.87, 19.73], [-4.84, 8.84, 20.26], [-4.85, 6.31, 20.43], [-2.14, 9.42, 20.97], [-1.18, 7.57, 21.5], [-3.86, 10.1, 21.83], [-2.9, 6.89, 22.36], [-0.19, 8.86, 22.86], [-0.22, 6.34, 23.15], [-2.85, 9.35, 23.61], [-3.94, 7.6, 24.11], [-1.15, 10.11, 24.46], [-2.47, 6.68, 25.15], [-4.9, 8.89, 25.43], [-4.95, 6.38, 25.74], [-2.07, 9.3, 26.26], [-0.58, 8.22, 27.15], [-3.83, 9.95, 27.04], [-1.99, 7.05, 28.08], [0.54, 9.69, 28.08], [-5.03, 6.28, 7.47], [-7.59, 8.96, 7.66], [-3.83, 12.62, 8.4], [-6.27, 10.15, 8.58], [-2.33, 11.69, 9.26], [-4.94, 13.89, 9.51], [-4.94, 11.37, 10.05], [-7.3, 9.27, 10.39], [-6.25, 7.57, 11.01], [-8.89, 10.13, 11.3], [-2.87, 11.89, 11.89], [-5.22, 8.85, 12.32], [-5.24, 6.32, 12.63], [-7.91, 9.4, 13.11], [-3.88, 12.64, 13.63], [-6.21, 10.11, 13.96], [-2.18, 11.93, 14.49], [-4.84, 13.9, 15.01], [-4.85, 11.37, 15.18], [-7.18, 9.42, 15.72], [-6.22, 7.57, 16.25], [-8.9, 10.1, 16.58], [-2.9, 11.95, 17.11], [-5.24, 8.84, 17.66], [-5.25, 6.31, 17.83], [-7.91, 9.4, 18.35], [-3.88, 12.64, 18.88], [-6.21, 10.11, 19.21], [-2.18, 11.93, 19.73], [-4.84, 13.9, 20.26], [-4.85, 11.37, 20.43], [-7.18, 9.42, 20.97], [-6.22, 7.57, 21.5], [-8.9, 10.1, 21.83], [-2.9, 11.95, 22.36], [-5.25, 8.86, 22.86], [-5.25, 6.31, 23.08], [-7.9, 9.37, 23.59], [-3.88, 12.66, 24.13], [-6.26, 10.14, 24.49], [-2.23, 11.87, 24.93], [-4.81, 13.89, 25.48], [-5.01, 11.32, 25.93], [-7.29, 9.35, 26.26], [-6.4, 7.59, 26.73], [-9.04, 10.0, 27.14], [-2.84, 11.61, 27.44], [-4.59, 7.92, 27.83], [-5.03, 11.34, 7.47], [2.49, 3.9, 7.66], [1.21, 2.5, 8.4], [3.81, 5.09, 8.58], [-7.37, 11.69, 9.26], [0.1, 3.77, 9.51], [0.1, 1.25, 10.05], [2.78, 4.21, 10.39], [-6.25, 12.63, 11.01], [1.19, 5.07, 11.3], [-7.91, 11.89, 11.89], [-5.22, 13.91, 12.32], [-5.24, 11.38, 12.63], [2.17, 4.34, 13.11], [1.16, 2.52, 13.63], [3.87, 5.05, 13.96], [-7.22, 11.93, 14.49], [0.2, 3.78, 15.01], [0.19, 1.25, 15.18], [2.89, 4.36, 15.72], [-6.22, 12.63, 16.25], [1.18, 5.04, 16.58], [-7.94, 11.95, 17.11], [-5.24, 13.9, 17.66], [-5.25, 11.37, 17.83], [2.17, 4.34, 18.35], [1.16, 2.52, 18.88], [3.87, 5.05, 19.21], [-7.22, 11.93, 19.73], [0.2, 3.78, 20.26], [0.19, 1.25, 20.43], [2.9, 4.36, 20.97], [-6.22, 12.63, 21.5], [1.18, 5.04, 21.83], [-7.94, 11.95, 22.36], [-5.21, 13.9, 22.87], [-5.25, 11.38, 23.15], [2.25, 4.22, 23.54], [1.15, 2.56, 24.13], [3.88, 5.0, 24.47], [-7.35, 11.84, 25.08], [0.23, 3.92, 25.4], [0.09, 1.31, 25.93], [2.95, 4.18, 26.19], [-6.41, 12.52, 26.91], [1.57, 5.52, 26.77], [-7.85, 11.46, 27.97], [-5.27, 13.72, 28.13], [0.01, 1.22, 7.47], [-2.55, 3.9, 7.66], [1.21, 7.56, 8.4], [-1.23, 5.09, 8.58], [2.71, 6.63, 9.26], [0.1, 8.83, 9.51], [0.1, 6.31, 10.05], [-2.26, 4.21, 10.39], [-1.21, 2.51, 11.01], [-3.85, 5.07, 11.3], [2.17, 6.83, 11.89], [-0.18, 3.79, 12.32], [-0.2, 1.26, 12.63], [-2.87, 4.34, 13.11], [1.16, 7.58, 13.63], [-1.17, 5.05, 13.96], [2.86, 6.87, 14.49], [0.2, 8.84, 15.01], [0.19, 6.31, 15.18], [-2.15, 4.36, 15.72], [-1.18, 2.51, 16.25], [-3.86, 5.04, 16.58], [2.14, 6.89, 17.11], [-0.2, 3.78, 17.66], [-0.21, 1.25, 17.83], [-2.87, 4.34, 18.35], [1.16, 7.58, 18.88], [-1.17, 5.05, 19.21], [2.86, 6.87, 19.73], [0.2, 8.84, 20.26], [0.19, 6.31, 20.43], [-2.14, 4.36, 20.97], [-1.18, 2.51, 21.5], [-3.86, 5.04, 21.83], [2.14, 6.89, 22.36], [-0.18, 3.8, 22.86], [-0.2, 1.26, 23.15], [-2.79, 4.27, 23.59], [1.15, 7.61, 24.13], [-1.22, 5.12, 24.51], [2.55, 6.49, 24.99], [0.28, 8.96, 25.4], [0.05, 6.55, 25.88], [-2.04, 4.44, 26.34], [-0.78, 2.96, 27.07], [-3.3, 5.9, 27.0], [2.66, 6.95, 27.5], [0.92, 3.91, 27.94], [0.97, 7.0, 42.97], [3.87, 4.1, 42.71], [1.12, 4.33, 41.87], [-4.65, 12.65, 40.73], [2.7, 2.73, 40.17], [1.83, 6.14, 39.78], [-0.77, 6.22, 37.8], [2.13, 3.31, 37.48], [1.93, 6.04, 36.83], [-6.39, 11.86, 35.65], [3.48, 4.46, 34.99], [0.09, 5.35, 34.68], [-6.26, 11.79, 32.61], [2.99, 5.02, 32.29], [0.19, 5.19, 31.74], [-5.51, 13.66, 30.31], [1.74, 3.72, 29.88], [0.87, 6.92, 29.65], [-7.85, 8.27, 42.97], [-4.94, 5.36, 42.71], [-2.66, 10.65, 41.87], [-3.39, 3.79, 40.73], [-1.08, 9.06, 40.17], [-6.99, 7.41, 39.78], [-4.55, 12.54, 37.8], [-1.65, 9.64, 37.48], [-6.89, 7.3, 36.83], [-0.09, 8.06, 35.65], [-5.34, 5.73, 34.99], [-3.69, 11.68, 34.68], [-0.02, 7.93, 32.62], [-5.9, 6.25, 32.3], [-3.55, 11.59, 31.7], [-4.41, 4.67, 30.35], [-2.14, 9.92, 29.73], [-7.72, 8.36, 29.64], [-1.55, 4.47, 42.97], [1.36, 1.57, 42.71], [-1.4, 1.8, 41.87], [-7.17, 10.12, 40.73], [0.18, 0.2, 40.17], [-0.69, 3.61, 39.78], [-3.29, 3.69, 37.8], [-0.39, 0.78, 37.48], [-0.59, 3.51, 36.83], [-8.91, 9.33, 35.65], [0.96, 1.93, 34.99], [-2.43, 2.82, 34.68], [-8.78, 9.26, 32.61], [0.4, 2.44, 32.3], [-2.34, 2.66, 31.72], [-8.02, 11.11, 30.42], [-0.66, 1.24, 29.7], [-1.63, 4.41, 29.66], [-5.33, 10.8, 42.97], [-2.42, 7.89, 42.71], [-5.18, 8.12, 41.87], [-0.87, 6.32, 40.73], [-3.6, 6.53, 40.17], [-4.47, 9.94, 39.78], [-7.07, 10.01, 37.8], [-4.17, 7.11, 37.48], [-4.37, 9.83, 36.83], [-2.61, 5.53, 35.65], [-2.82, 8.26, 34.99], [-6.21, 9.15, 34.68], [-2.54, 5.39, 32.62], [-3.3, 8.85, 32.31], [-6.04, 9.06, 31.75], [-1.84, 7.18, 30.44], [-4.57, 7.47, 29.92], [-5.29, 10.83, 29.61]], "largest_force_eV_per_A": 0.048}, "notes_on_the_results": {"warnings": ["HfZrO₄'s bare levels, and so the dipole, are those of its partly filled plane, and may be far from a real surface's. So may the line-up, where the crystals hardly bond.", "NbSb₂ has few states at its Fermi level, which its faces, strain or doping can therefore move, and it's calculated without spin–orbit coupling."]}, "run_times": ["structure search with the learned potential PET-MAD and D3 (264 atoms): 775 s on 16 vCPUs (AMD EPYC).", "r²SCAN+rVV10 potentials and edges of a bulk crystal in our DFT code (12 atoms): 9 s on 16 vCPUs (AMD EPYC).", "HSE06 band edges of a bulk crystal in our DFT code (12 atoms): 15 s on 16 vCPUs (Intel Xeon).", "r²SCAN+rVV10 relaxation of a slab in our DFT code, 5 runs (72 to 264 atoms): 238 to 3,330 s each on 16 vCPUs (Intel Xeon).", "r²SCAN+rVV10 single point of a slab in our DFT code, 2 runs (264 atoms): 374 to 387 s each on 60 vCPUs (AMD EPYC).", "r²SCAN+rVV10 single point of a slab in our DFT code, 3 runs (72 to 192 atoms): 99 to 441 s each on 16 vCPUs (Intel Xeon)."]}